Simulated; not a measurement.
{"series": "Reactions with GeH4 in the gas: exchange of ligands, by its Ge–H, at a precursor's Cl", "what_changes": "the precursor, which may be a fragment of one or the product of its earlier exchanges, and may never have been made", "about": "These values are gathered from the members' own records, and the series may have further members that aren't given here. A pair of members is compared in the methods that have both. The methods disagree on it if two put it in opposite orders, each by more than any stated margin, and it's otherwise too close to tell if one is within that margin. Signs are counted likewise. A percentage is null where the mean size is within the margin. Agreement between methods doesn't show that they're right.", "quantities": [{"quantity": "the reaction's enthalpy at 298 K, in kJ/mol", "methods_and_checks": ["Single points in def2-TZVPD in PySCF, on ωB97X-D3(BJ) structures (or in a few cases ωB97X-V's) that the learned potential OrbMol-v2 proposed, with harmonic thermal terms. Each is one reaction of free molecules in the gas, which was listed by rule, and the pair may react faster in another way. Against measurements on small molecules, ωB97M-V missed three of our five marks. Its reaction enthalpies are off by 7 kJ/mol on average (8%) in 27 cases with no transition metal, which passed, and by 20 (24%) in 14 with one, which missed. Its 16 rates of abstraction are off threefold on average, which passed. Its 12 other rates are off twentyfold, and their changes between like cases by 106%, which missed. The worst are its only two of transition metals: Ti(NMe2)4 with NH3 is ten million times too slow, for no known reason, and Fe(CO)4 with H2, which changes spin, 20,000 times too fast. Its 20 activation energies are off by 7 kJ/mol (42%), which missed. In that order CCSD(T), which lacks that Ti case, is off by 6%, 16%, elevenfold, eightfold and 21%. Four more cases have no calculated rate. Nearly all the rates are of silanes and germanes, and none is of Mo, W, Ru, Rh or Ir, nor of an exchange between centres, a silylation, an addition to an oxo or a transfer of O."], "members": [{"member": "CuCl + GeH4 → CuH + GeH3Cl", "ωB97M-V": 54.8, "PW6B95-D3(BJ)": 52.6, "PBE0-D3(BJ)": 51.7, "r²SCAN-D4": 46.2}, {"member": "GeCl4 + GeH4 → GeHCl3 + GeH3Cl", "ωB97M-V": -6.6, "PW6B95-D3(BJ)": -7.7, "PBE0-D3(BJ)": -6.9, "r²SCAN-D4": -4.6}, {"member": "HfCl4 + GeH4 → HfHCl3 + GeH3Cl", "ωB97M-V": 129.4, "PW6B95-D3(BJ)": 133.2, "PBE0-D3(BJ)": 133.3, "r²SCAN-D4": 139.6}, {"member": "InCl3 + GeH4 → InHCl2 + GeH3Cl", "ωB97M-V": 20.5, "PW6B95-D3(BJ)": 22.3, "PBE0-D3(BJ)": 21.2, "r²SCAN-D4": 23.2}, {"member": "MoCl4 + GeH4 → MoHCl3 + GeH3Cl (MoCl4 as a triplet) (MoHCl3 as a triplet)", "ωB97M-V": 32.6, "PW6B95-D3(BJ)": 43.3, "PBE0-D3(BJ)": 41.3, "r²SCAN-D4": 48.6}, {"member": "MoCl5 + GeH4 → MoHCl4 + GeH3Cl", "ωB97M-V": -19.7, "PW6B95-D3(BJ)": -5.7, "PBE0-D3(BJ)": -8.5, "r²SCAN-D4": 5.2}, {"member": "MoO2Cl2 + GeH4 → MoH(O)2Cl + GeH3Cl", "ωB97M-V": 54.8, "PW6B95-D3(BJ)": 63.6, "PBE0-D3(BJ)": 64.7, "r²SCAN-D4": 74.9}, {"member": "MoOCl4 + GeH4 → MoH(O)Cl3 + GeH3Cl", "ωB97M-V": -25.5, "PW6B95-D3(BJ)": -11.0, "PBE0-D3(BJ)": -12.7, "r²SCAN-D4": 3.1}, {"member": "NbCl5 + GeH4 → NbHCl4 + GeH3Cl", "ωB97M-V": 28.1, "PW6B95-D3(BJ)": 38.7, "PBE0-D3(BJ)": 36.8, "r²SCAN-D4": 48.6}, {"member": "NiCl2 + GeH4 → NiHCl + GeH3Cl (NiCl2 as a triplet) (NiHCl as a triplet)", "note": "Its own record has doubts.", "ωB97M-V": 76.1, "PW6B95-D3(BJ)": 82.1, "PBE0-D3(BJ)": 79.3, "r²SCAN-D4": 93.7}, {"member": "PtCl2(CO)2 + GeH4 → PtHCl(CO)2 + GeH3Cl", "ωB97M-V": -47.3, "PW6B95-D3(BJ)": -41.6, "PBE0-D3(BJ)": -41.1, "r²SCAN-D4": -34.9}, {"member": "RhCl(CO)2 + GeH4 → RhH(CO)2 + GeH3Cl", "note": "Its own record has doubts.", "ωB97M-V": 15.0, "PW6B95-D3(BJ)": 17.2, "PBE0-D3(BJ)": 20.0, "r²SCAN-D4": 30.9}, {"member": "RhCl3 + GeH4 → RhHCl2 + GeH3Cl (RhHCl2 as a triplet)", "note": "Its own record has doubts.", "ωB97M-V": -88.7, "PW6B95-D3(BJ)": -82.8, "PBE0-D3(BJ)": -91.6, "r²SCAN-D4": -87.0}, {"member": "RuCl4 + GeH4 → RuHCl3 + GeH3Cl", "note": "Its own record has doubts.", "ωB97M-V": -52.1, "PW6B95-D3(BJ)": -43.1, "PBE0-D3(BJ)": -45.8, "r²SCAN-D4": -34.9}, {"member": "ScCl3 + GeH4 → ScHCl2 + GeH3Cl", "ωB97M-V": 148.9, "PW6B95-D3(BJ)": 155.5, "PBE0-D3(BJ)": 155.7, "r²SCAN-D4": 163.9}, {"member": "ScCp2Cl + GeH4 → ScHCp2 + GeH3Cl (Cp is cyclopentadienyl, C5H5)", "ωB97M-V": 147.6, "PW6B95-D3(BJ)": 152.6, "PBE0-D3(BJ)": 150.7, "r²SCAN-D4": 156.5}, {"member": "SiCl(CH3)3 + GeH4 → SiH(CH3)3 + GeH3Cl", "ωB97M-V": 50.4, "PW6B95-D3(BJ)": 47.0, "PBE0-D3(BJ)": 48.8, "r²SCAN-D4": 51.1}, {"member": "SiHCl3 + GeH4 → SiH2Cl2 + GeH3Cl", "ωB97M-V": 29.3, "PW6B95-D3(BJ)": 27.0, "PBE0-D3(BJ)": 28.1, "r²SCAN-D4": 31.2}, {"member": "SnCl2 + GeH4 → SnHCl + GeH3Cl", "ωB97M-V": 81.1, "PW6B95-D3(BJ)": 85.9, "PBE0-D3(BJ)": 83.9, "r²SCAN-D4": 89.2}, {"member": "SnCl4 + GeH4 → SnHCl3 + GeH3Cl", "ωB97M-V": 2.0, "PW6B95-D3(BJ)": 2.9, "PBE0-D3(BJ)": 2.5, "r²SCAN-D4": 5.6}, {"member": "Ta(CH3)3Cl2 + GeH4 → TaH(CH3)3Cl + GeH3Cl", "ωB97M-V": 113.5, "PW6B95-D3(BJ)": 117.9, "PBE0-D3(BJ)": 115.1, "r²SCAN-D4": 122.5}, {"member": "TaCl5 + GeH4 → TaHCl4 + GeH3Cl", "ωB97M-V": 50.8, "PW6B95-D3(BJ)": 57.1, "PBE0-D3(BJ)": 55.1, "r²SCAN-D4": 63.0}, {"member": "WCl5 + GeH4 → WHCl4 + GeH3Cl", "note": "Its own record has doubts.", "ωB97M-V": 13.4, "PW6B95-D3(BJ)": 22.0, "PBE0-D3(BJ)": 19.2, "r²SCAN-D4": 28.1}, {"member": "WCl6 + GeH4 → WHCl5 + GeH3Cl", "note": "Its own record has doubts.", "ωB97M-V": 1.6, "PW6B95-D3(BJ)": 20.6, "PBE0-D3(BJ)": 18.0, "r²SCAN-D4": 37.9}, {"member": "WO2Cl2 + GeH4 → WH(O)2Cl + GeH3Cl", "ωB97M-V": 56.9, "PW6B95-D3(BJ)": 63.6, "PBE0-D3(BJ)": 64.3, "r²SCAN-D4": 73.1}, {"member": "WOCl4 + GeH4 → WH(O)Cl3 + GeH3Cl", "note": "Its own record has doubts.", "ωB97M-V": 4.9, "PW6B95-D3(BJ)": 13.7, "PBE0-D3(BJ)": 12.0, "r²SCAN-D4": 22.1}, {"member": "ZrCl4 + GeH4 → ZrHCl3 + GeH3Cl", "ωB97M-V": 129.2, "PW6B95-D3(BJ)": 134.5, "PBE0-D3(BJ)": 134.8, "r²SCAN-D4": 141.7}], "agreement": {"margin": 4.0, "all methods": {"on_each_member's_sign": {"agree": 23, "disagree": 1, "too_close_to_tell": 3}, "on_each_pair's_order": {"agree": 314, "disagree": 10, "too_close_to_tell": 27}}, "PW6B95-D3(BJ) against ωB97M-V": {"on_each_member's_sign": {"agree": 25, "disagree": 0, "too_close_to_tell": 2}, "on_each_pair's_order": {"agree": 327, "disagree": 0, "too_close_to_tell": 24}, "mean_difference": 5.94, "mean_absolute_difference_as_percent_of_the_mean_size": 12.0, "mean_absolute_difference_in_changes_between_members_as_percent_of_their_mean_size": 8.5}, "PBE0-D3(BJ) against ωB97M-V": {"on_each_member's_sign": {"agree": 25, "disagree": 0, "too_close_to_tell": 2}, "on_each_pair's_order": {"agree": 330, "disagree": 0, "too_close_to_tell": 21}, "mean_difference": 4.77, "mean_absolute_difference_as_percent_of_the_mean_size": 9.9, "mean_absolute_difference_in_changes_between_members_as_percent_of_their_mean_size": 7.9}, "r²SCAN-D4 against ωB97M-V": {"on_each_member's_sign": {"agree": 23, "disagree": 1, "too_close_to_tell": 3}, "on_each_pair's_order": {"agree": 315, "disagree": 10, "too_close_to_tell": 26}, "mean_difference": 12.5, "mean_absolute_difference_as_percent_of_the_mean_size": 24.0, "mean_absolute_difference_in_changes_between_members_as_percent_of_their_mean_size": 15.3}}}, {"quantity": "the enthalpy of the fastest path's highest saddle over the free reactants at 298 K, in kJ/mol", "methods_and_checks": ["Single points in def2-TZVPD in PySCF, on ωB97X-D3(BJ) structures (or in a few cases ωB97X-V's) that the learned potential OrbMol-v2 proposed, with harmonic thermal terms. Each is one reaction of free molecules in the gas, which was listed by rule, and the pair may react faster in another way. Against measurements on small molecules, ωB97M-V missed three of our five marks. Its reaction enthalpies are off by 7 kJ/mol on average (8%) in 27 cases with no transition metal, which passed, and by 20 (24%) in 14 with one, which missed. Its 16 rates of abstraction are off threefold on average, which passed. Its 12 other rates are off twentyfold, and their changes between like cases by 106%, which missed. The worst are its only two of transition metals: Ti(NMe2)4 with NH3 is ten million times too slow, for no known reason, and Fe(CO)4 with H2, which changes spin, 20,000 times too fast. Its 20 activation energies are off by 7 kJ/mol (42%), which missed. In that order CCSD(T), which lacks that Ti case, is off by 6%, 16%, elevenfold, eightfold and 21%. Four more cases have no calculated rate. Nearly all the rates are of silanes and germanes, and none is of Mo, W, Ru, Rh or Ir, nor of an exchange between centres, a silylation, an addition to an oxo or a transfer of O."], "members": [{"member": "CuCl + GeH4 → CuH + GeH3Cl", "ωB97M-V": 21.4, "PW6B95-D3(BJ)": 13.0, "PBE0-D3(BJ)": 5.5, "r²SCAN-D4": -36.7}, {"member": "GeCl4 + GeH4 → GeHCl3 + GeH3Cl", "ωB97M-V": 184.3, "PW6B95-D3(BJ)": 172.7, "PBE0-D3(BJ)": 167.5, "r²SCAN-D4": 168.2}, {"member": "HfCl4 + GeH4 → HfHCl3 + GeH3Cl", "ωB97M-V": 141.4, "PW6B95-D3(BJ)": 132.6, "PBE0-D3(BJ)": 133.3, "r²SCAN-D4": 140.9}, {"member": "InCl3 + GeH4 → InHCl2 + GeH3Cl", "ωB97M-V": 81.4, "PW6B95-D3(BJ)": 78.0, "PBE0-D3(BJ)": 73.1, "r²SCAN-D4": 73.6}, {"member": "MoCl4 + GeH4 → MoHCl3 + GeH3Cl (MoCl4 as a triplet) (MoHCl3 as a triplet)", "ωB97M-V": 103.8, "PW6B95-D3(BJ)": 98.5, "PBE0-D3(BJ)": 96.6, "r²SCAN-D4": 101.7}, {"member": "MoCl5 + GeH4 → MoHCl4 + GeH3Cl", "ωB97M-V": 61.4, "PW6B95-D3(BJ)": 58.0, "PBE0-D3(BJ)": 58.1, "r²SCAN-D4": 69.1}, {"member": "MoO2Cl2 + GeH4 → MoH(O)2Cl + GeH3Cl", "ωB97M-V": 119.7, "PW6B95-D3(BJ)": 115.2, "PBE0-D3(BJ)": 112.8, "r²SCAN-D4": 120.2}, {"member": "MoOCl4 + GeH4 → MoH(O)Cl3 + GeH3Cl", "ωB97M-V": 85.1, "PW6B95-D3(BJ)": 81.6, "PBE0-D3(BJ)": 83.0, "r²SCAN-D4": 92.8}, {"member": "NbCl5 + GeH4 → NbHCl4 + GeH3Cl", "ωB97M-V": 83.4, "PW6B95-D3(BJ)": 80.1, "PBE0-D3(BJ)": 79.7, "r²SCAN-D4": 88.8}, {"member": "NiCl2 + GeH4 → NiHCl + GeH3Cl (NiCl2 as a triplet) (NiHCl as a triplet)", "note": "Its own record has doubts.", "ωB97M-V": 65.3, "PW6B95-D3(BJ)": 61.8, "PBE0-D3(BJ)": 56.3, "r²SCAN-D4": 57.7}, {"member": "PtCl2(CO)2 + GeH4 → PtHCl(CO)2 + GeH3Cl", "ωB97M-V": 97.1, "PW6B95-D3(BJ)": 103.8, "PBE0-D3(BJ)": 95.9, "r²SCAN-D4": 98.2}, {"member": "RhCl(CO)2 + GeH4 → RhH(CO)2 + GeH3Cl", "note": "Its own record has doubts.", "ωB97M-V": -32.6, "PW6B95-D3(BJ)": -31.4, "PBE0-D3(BJ)": -32.5, "r²SCAN-D4": -32.0}, {"member": "RhCl3 + GeH4 → RhHCl2 + GeH3Cl (RhHCl2 as a triplet)", "note": "Its own record has doubts.", "ωB97M-V": -42.1, "PW6B95-D3(BJ)": -47.0, "PBE0-D3(BJ)": -59.5, "r²SCAN-D4": -67.9}, {"member": "RuCl4 + GeH4 → RuHCl3 + GeH3Cl", "note": "Its own record has doubts.", "ωB97M-V": 64.4, "PW6B95-D3(BJ)": 55.4, "PBE0-D3(BJ)": 47.1, "r²SCAN-D4": 42.1}, {"member": "SiCl(CH3)3 + GeH4 → SiH(CH3)3 + GeH3Cl", "ωB97M-V": 208.8, "PW6B95-D3(BJ)": 199.9, "PBE0-D3(BJ)": 199.2, "r²SCAN-D4": 202.2}, {"member": "SiHCl3 + GeH4 → SiH2Cl2 + GeH3Cl", "ωB97M-V": 198.1, "PW6B95-D3(BJ)": 186.0, "PBE0-D3(BJ)": 183.5, "r²SCAN-D4": 189.0}, {"member": "SnCl2 + GeH4 → SnHCl + GeH3Cl", "ωB97M-V": 93.3, "PW6B95-D3(BJ)": 86.7, "PBE0-D3(BJ)": 82.4, "r²SCAN-D4": 84.5}, {"member": "SnCl4 + GeH4 → SnHCl3 + GeH3Cl", "ωB97M-V": 145.6, "PW6B95-D3(BJ)": 135.5, "PBE0-D3(BJ)": 130.7, "r²SCAN-D4": 130.4}, {"member": "Ta(CH3)3Cl2 + GeH4 → TaH(CH3)3Cl + GeH3Cl", "ωB97M-V": 130.0, "PW6B95-D3(BJ)": 124.1, "PBE0-D3(BJ)": 121.9, "r²SCAN-D4": 129.2}, {"member": "TaCl5 + GeH4 → TaHCl4 + GeH3Cl", "ωB97M-V": 86.7, "PW6B95-D3(BJ)": 83.0, "PBE0-D3(BJ)": 82.4, "r²SCAN-D4": 90.3}, {"member": "WCl5 + GeH4 → WHCl4 + GeH3Cl", "note": "Its own record has doubts.", "ωB97M-V": 66.9, "PW6B95-D3(BJ)": 63.8, "PBE0-D3(BJ)": 64.0, "r²SCAN-D4": 74.4}, {"member": "WCl6 + GeH4 → WHCl5 + GeH3Cl", "note": "Its own record has doubts.", "ωB97M-V": 90.5, "PW6B95-D3(BJ)": 94.6, "PBE0-D3(BJ)": 96.7, "r²SCAN-D4": 113.6}, {"member": "WO2Cl2 + GeH4 → WH(O)2Cl + GeH3Cl", "ωB97M-V": 117.3, "PW6B95-D3(BJ)": 112.6, "PBE0-D3(BJ)": 110.5, "r²SCAN-D4": 117.7}, {"member": "WOCl4 + GeH4 → WH(O)Cl3 + GeH3Cl", "note": "Its own record has doubts.", "ωB97M-V": 90.3, "PW6B95-D3(BJ)": 86.2, "PBE0-D3(BJ)": 87.6, "r²SCAN-D4": 96.7}, {"member": "ZrCl4 + GeH4 → ZrHCl3 + GeH3Cl", "ωB97M-V": 139.0, "PW6B95-D3(BJ)": 130.5, "PBE0-D3(BJ)": 130.8, "r²SCAN-D4": 138.6}], "agreement": {"margin": 4.0, "all methods": {"on_each_member's_sign": {"agree": 24, "disagree": 1}, "on_each_pair's_order": {"agree": 269, "disagree": 9, "too_close_to_tell": 22}}, "PW6B95-D3(BJ) against ωB97M-V": {"on_each_member's_sign": {"agree": 25, "disagree": 0}, "on_each_pair's_order": {"agree": 278, "disagree": 1, "too_close_to_tell": 21}, "mean_difference": -5.01, "mean_absolute_difference_as_percent_of_the_mean_size": 5.9, "mean_absolute_difference_in_changes_between_members_as_percent_of_their_mean_size": 7.3}, "PBE0-D3(BJ) against ωB97M-V": {"on_each_member's_sign": {"agree": 25, "disagree": 0}, "on_each_pair's_order": {"agree": 274, "disagree": 0, "too_close_to_tell": 26}, "mean_difference": -7.76, "mean_absolute_difference_as_percent_of_the_mean_size": 8.1, "mean_absolute_difference_in_changes_between_members_as_percent_of_their_mean_size": 10.5}, "r²SCAN-D4 against ωB97M-V": {"on_each_member's_sign": {"agree": 24, "disagree": 1}, "on_each_pair's_order": {"agree": 269, "disagree": 8, "too_close_to_tell": 23}, "mean_difference": -4.69, "mean_absolute_difference_as_percent_of_the_mean_size": 9.6, "mean_absolute_difference_in_changes_between_members_as_percent_of_their_mean_size": 23.4}}}]}